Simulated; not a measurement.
{"formula": "In4P6N12S", "space_group": "Cm", "property": "pair of antisites", "of": {"defect": "N and S on each other's sites", "charge": 0}, "method": {"name": "r²SCAN supercell, relaxed in a fixed cell", "program": "dft", "known_error": "It wasn't checked against measurement; in our tests larger cells changed it by up to 0.52 eV, and may change it by more where the two atoms aren't neighbours or leave their sites."}, "notes": ["Only the neutral defect was calculated, though in a crystal with a gap a charged one may cost less.", "An element's sites are numbered in the order in which the structure lists them."], "structure": {"cell": {"a": 8.761, "b": 11.807, "c": 7.432, "beta": 126.12}, "sites": [["In", "2a", 0, 0, 0], ["In", "2a", 0.2302, 0, 0.534], ["In", "4b", 0.2799, 0.3238, 0.2581], ["P", "4b", 0.0848, 0.3749, 0.4992], ["P", "4b", 0.3357, 0.1283, -0.0034], ["P", "4b", 0.4539, 0.2558, 0.7496], ["N", "2a", 0.2679, 0, 0.9666], ["N", "2a", 0.5191, 0, 0.5138], ["N", "4b", 0.0229, 0.337, 0.249], ["N", "4b", 0.1683, 0.211, 0.9675], ["N", "4b", 0.3134, 0.3643, 0.6621], ["N", "4b", 0.379, 0.1533, 0.8181], ["N", "4b", 0.4609, 0.2173, 0.5388], ["S", "2a", 0.7154, 0, 0.0677]], "relaxed_in": "r²SCAN", "starting_structure": "a guess, made by putting other elements into another crystal's structure, and relaxing or resizing it with learned potentials"}, "values": {"energy_to_exchange_two_nearby_atoms_eV": null}, "ground_state": {"method": "r²SCAN", "program": "dft", "energy_above_hull_meV_per_atom": 80, "magnetic_order": "none"}, "notes_on_the_results": {"notes": ["Its energy isn't settled. Of the 31 atoms over 5.0 Å away, it moves 1 by more than the 0.5 Å that is allowed. The largest such move is S's 0.65 Å, so the supercell may be too small for it, or the crystal unstable. With both atoms back on their own sites, the supercell doesn't return to the crystal's state, but stays 0.22 eV above it. In a supercell of 92 atoms that repeats every 11.8 Å, the calculation gave 2.49 eV for the exchange of N7–S (4.38 Å). Relaxed again without the swap, the supercell stays 0.22 eV above the undistorted crystal, so the swap is set against the undistorted one, with only 0.05 eV taken off for that. A lone swap's energy in this crystal may be very different, so nothing here counts as a value. A learned potential (PET-OMat) gave DFT its first guess.", "The remaining notes are on the crystal's structure and ground state.", "At its size, the gap in r²SCAN is typically 20 to 40% too narrow, by our tests, and can be under half the real one."]}, "run_times": {"this_property": ["The learned potential PET-OMat, relaxations of a supercell with an antisite pair (92 atoms, 9 defect positions): 2.9 min on 16 vCPUs (AMD EPYC).", "r²SCAN relaxation in a fixed cell, 11 runs (92 atoms, 6 k-points): from 35 s (10 steps) to 59 s (11 steps) on 16 vCPUs (AMD EPYC), summing to 8.4 min.", "r²SCAN single point, 24 runs (92 atoms): from 23 s to 43 s (both of those: 6 k-points, spin-polarised) on 16 vCPUs (AMD EPYC), summing to 14 min.", "r²SCAN single point, 2 runs (23 atoms): 15 s (24 k-points) and 26 s (4×4×4 k-mesh) on 4 vCPUs (AMD EPYC).", "Together these used 6.7 vCPU-hours.", "Its runs, timed or not, include those on the perfect crystal."]}}